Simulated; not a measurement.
{"material": "amorphous Al₄₂Y₃₆Si₁₄Ta₈ oxide", "family": "silicate, aluminate and oxynitride glasses", "design": {"Al": 42, "Mg": 0, "Sr": 0, "La": 0, "Y": 36, "Sc": 0, "Ta": 8, "Ti": 0, "nitrogen": 0}, "nominal_atomic_percent": {"Al": 15.85, "Y": 13.59, "Si": 5.28, "Ta": 3.02, "O": 62.26}, "method": "One small cell of this glass, which a learned potential quenched from the melt. r²SCAN in the DFT code relaxed the atoms without spin, in a cell whose volume the potential had set, and HSE06 was run on the result. A gap lies between a cell's highest filled and lowest empty levels at Γ, so tail and defect states count. The formation energy is from the elements' crystals and O₂ and N₂ molecules, with no correction. The quench is many orders of magnitude faster than any real melt's, and the glass has no hydrogen or pores, so a deposited film may be denser or lighter. This composition may crystallise or unmix when it is really melted.", "check_against_measurements": "None of these values has been checked against measurements.", "atoms_in_the_cell": {"Al": 13, "O": 49, "Si": 4, "Ta": 2, "Y": 11}, "shows_crystalline_order": false, "formation_energy_ev_per_atom": -3.366, "r2scan_gap_ev": 4.175, "hse06_gap_ev": 5.227, "relaxation": {"converged": true, "steps": 7, "energy_change_ev": -0.104, "largest_force_left_ev_per_angstrom": 0.064}, "structure_from_the_learned_potential": {"cubic_cell_side_angstrom": 10.062, "positions_angstrom": {"Al": [[7.601, 6.11, 7.043], [1.153, 2.385, 9.012], [0.464, 1.772, 1.855], [3.28, 2.158, 3.467], [9.441, 0.129, 4.213], [5.621, 1.305, 1.718], [7.765, 3.838, 8.536], [2.803, 7.588, 7.375], [4.628, 3.908, 5.763], [9.423, 7.178, 4.785], [1.495, 5.499, 9.766], [9.822, 1.001, 6.558], [3.512, 6.37, 4.502]], "O": [[8.7, 4.532, 7.159], [3.406, 2.764, 5.117], [5.002, 0.842, 0.121], [8.008, 6.124, 5.174], [7.759, 2.099, 8.389], [8.439, 7.0, 8.398], [3.249, 0.392, 3.893], [5.029, 3.363, 9.59], [0.971, 1.995, 7.293], [8.586, 8.677, 4.326], [6.5, 5.059, 8.11], [7.166, 8.704, 0.53], [6.769, 6.582, 2.503], [7.082, 3.94, 2.785], [1.842, 2.574, 2.565], [0.458, 6.972, 3.475], [4.094, 7.141, 8.548], [2.736, 1.897, 9.457], [4.507, 1.568, 7.594], [0.905, 4.106, 8.907], [7.312, 1.746, 1.348], [4.219, 7.918, 3.939], [6.084, 9.602, 5.555], [7.976, 4.185, 0.243], [9.407, 3.107, 2.276], [0.462, 6.065, 0.996], [8.609, 1.464, 5.285], [0.118, 1.591, 0.139], [5.652, 6.161, 0.301], [6.09, 9.404, 8.187], [2.998, 5.558, 3.029], [4.69, 2.56, 2.496], [6.235, 7.245, 6.554], [3.884, 4.53, 7.278], [3.943, 8.812, 6.642], [5.401, 9.778, 2.504], [9.101, 9.845, 7.635], [0.228, 4.376, 4.822], [0.003, 0.228, 2.567], [10.042, 7.154, 6.397], [3.11, 8.803, 1.694], [1.444, 6.662, 8.427], [0.743, 0.204, 5.323], [1.691, 9.022, 7.639], [2.554, 6.504, 5.951], [4.927, 5.302, 4.669], [6.243, 3.19, 5.797], [3.156, 5.17, 0.141], [9.906, 8.611, 9.983]], "Si": [[5.561, 8.691, 6.835], [4.303, 1.954, 9.17], [7.929, 3.257, 1.598], [3.938, 9.25, 3.035]], "Ta": [[4.623, 5.232, 8.913], [10.049, 8.159, 8.084]], "Y": [[2.753, 0.676, 6.273], [6.548, 7.712, 4.249], [0.971, 4.936, 6.76], [0.955, 8.232, 1.786], [5.104, 4.981, 2.274], [6.602, 1.298, 6.73], [5.111, 8.557, 0.055], [1.006, 4.813, 2.861], [7.876, 6.662, 0.617], [8.273, 0.311, 9.755], [8.141, 3.857, 4.833]]}}, "structure_relaxed_by_dft": {"cubic_cell_side_angstrom": 10.062, "positions_angstrom": {"Al": [[7.572, 6.106, 7.048], [1.158, 2.375, 9.034], [0.472, 1.77, 1.875], [3.291, 2.154, 3.461], [9.445, 0.123, 4.241], [5.613, 1.308, 1.696], [7.787, 3.835, 8.537], [2.795, 7.598, 7.357], [4.644, 3.934, 5.747], [9.419, 7.178, 4.792], [1.506, 5.474, 9.768], [9.83, 0.985, 6.583], [3.51, 6.387, 4.5]], "O": [[8.705, 4.538, 7.144], [3.438, 2.754, 5.11], [4.997, 0.845, 0.102], [7.99, 6.13, 5.173], [7.796, 2.092, 8.358], [8.42, 7.003, 8.384], [3.237, 0.385, 3.869], [5.055, 3.372, 9.577], [0.991, 1.954, 7.323], [8.572, 8.677, 4.347], [6.517, 5.049, 8.13], [7.143, 8.724, 0.535], [6.782, 6.547, 2.508], [7.071, 3.91, 2.785], [1.847, 2.588, 2.574], [0.448, 6.981, 3.472], [4.064, 7.129, 8.54], [2.742, 1.947, 9.515], [4.481, 1.583, 7.6], [0.875, 4.091, 8.925], [7.313, 1.741, 1.323], [4.227, 7.929, 3.938], [6.091, 9.611, 5.56], [8.0, 4.172, 0.252], [9.4, 3.096, 2.302], [0.509, 6.064, 1.012], [8.617, 1.459, 5.31], [0.124, 1.561, 0.159], [5.651, 6.221, 0.283], [6.086, 9.401, 8.18], [3.008, 5.582, 3.02], [4.69, 2.56, 2.483], [6.204, 7.245, 6.55], [3.927, 4.553, 7.271], [3.944, 8.816, 6.629], [5.388, 9.776, 2.479], [9.116, 9.805, 7.641], [0.229, 4.41, 4.82], [0.006, 0.225, 2.592], [10.056, 7.16, 6.396], [3.1, 8.772, 1.695], [1.426, 6.649, 8.44], [0.75, 0.187, 5.344], [1.688, 9.019, 7.667], [2.554, 6.506, 5.944], [4.935, 5.33, 4.645], [6.255, 3.218, 5.787], [3.166, 5.123, 0.12], [9.846, 8.564, 9.995]], "Si": [[5.564, 8.704, 6.82], [4.299, 1.98, 9.179], [7.93, 3.247, 1.6], [3.941, 9.245, 3.02]], "Ta": [[4.629, 5.246, 8.913], [10.049, 8.134, 8.1]], "Y": [[2.769, 0.678, 6.27], [6.544, 7.694, 4.252], [0.916, 4.974, 6.776], [0.954, 8.209, 1.783], [5.118, 4.998, 2.261], [6.576, 1.323, 6.718], [5.084, 8.561, 0.018], [1.032, 4.815, 2.863], [7.853, 6.694, 0.602], [8.261, 0.304, 9.739], [8.156, 3.855, 4.811]]}}, "run_times": ["a learned potential's quench at 7 K/ps in LAMMPS, 4 melts to a run, 4 runs (400 atoms): 3,002 to 3,302 s each on 4 vCPUs (AMD EPYC).", "a learned potential's quench of 6 small cells in LAMMPS (79 atoms): 188 s on 4 vCPUs (AMD EPYC).", "r²SCAN relaxation, 6 runs (79 to 82 atoms): 19 to 46 s each on 16 vCPUs (AMD EPYC, Intel Xeon).", "r²SCAN single point, 6 runs (79 to 82 atoms): 7 to 13 s each on 16 vCPUs (Intel Xeon).", "HSE06 single point, 6 runs (79 to 82 atoms): 15 to 31 s each on 16 vCPUs (AMD EPYC, Intel Xeon)."]}